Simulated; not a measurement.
{"formula": "La3Ga5GeO14", "space_group": "P321", "property": "phonon spectrum", "method": {"name": "harmonic phonons by finite displacements in r²SCAN", "program": "Our DFT code for the forces and phonopy 4.13 for the interpolation, with our own scripts for the force constants and sums", "known_error": "In our tests of r²SCAN, 11 of 136 crystals with a measured structure had an imaginary mode, and in 7 crystals whose lowest mode was at 20i to 73i cm⁻¹, VASP's lay within 9 cm⁻¹ of it."}, "notes": ["The force constants are from frozen waves at 6 distinct wavevectors, on a superlattice that is at least 16 Å across.", "The LO–TO splitting is from Born charges and ε∞ found by perturbation theory in our DFT code with r²SCAN.", "The zone's boundary is listed only where a wave doubles the cell.", "The dispersion's lines are in the reciprocal axes of the conventional cell, and run from Γ up to the wave that doubles the primitive cell. A point with * is interpolated, which is least sure for the lowest branches, and can make a real mode imaginary. At ζ = 0 the longitudinal modes have their shift for that direction.", "A negative frequency is an imaginary one.", "The remaining notes are on the crystal's structure and ground state.", "The gap in r²SCAN is typically 20 to 30% too narrow, by our tests."], "caution": "Some of these results are doubtful; see the notes after them.", "structure": {"cell": {"a": 8.234, "c": 5.067}, "sites": [["La", "3e", 0.4231, 0, 0], ["Ga", "2d", "1/3", "2/3", 0.4692], ["Ga", "3f", 0.7635, 0, 0.5], ["Ge", "1a", 0, 0, 0], ["O", "2d", "1/3", "2/3", 0.8245], ["O", "6g", 0.0785, 0.2122, 0.7731], ["O", "6g", 0.1491, 0.6946, 0.3064]], "relaxed_in": "r²SCAN", "starting_structure": "a guess, made by putting other elements into another crystal's structure, and relaxing or resizing it with learned potentials"}, "values": {"has_imaginary_modes": true, "most_imaginary_frequency_cm-1": -27, "most_imaginary_at": "Γ", "highest_frequency_cm-1": 772, "optical_frequencies_at_gamma_cm-1": [-27, 96, 96, 105, 105, 108, 108, 109, 120, 122, 122, 147, 162, 162, 177, 177, 177, 180, 201, 201, 201, 211, 234, 234, 237, 242, 242, 270, 275, 275, 291, 291, 305, 305, 326, 326, 340, 348, 353, 353, 420, 420, 459, 459, 482, 482, 486, 499, 539, 539, 539, 604, 606, 606, 612, 660, 660, 669, 674, 713, 720, 720, 737, 737, 754, 772], "frequencies_at_zone_boundary_cm-1": {"M": [53, 56, 58, 69, 70, 73, 82, 100, 104, 115, 119, 129, 139, 139, 148, 148, 165, 167, 175, 179, 182, 189, 193, 214, 222, 228, 230, 240, 245, 252, 265, 269, 286, 293, 299, 306, 314, 326, 334, 335, 348, 360, 395, 420, 423, 466, 473, 478, 492, 497, 508, 538, 541, 550, 602, 608, 609, 629, 667, 671, 673, 706, 710, 720, 723, 727, 751, 764, 765], "A": [69, 69, 87, 87, 92, 92, 92, 103, 107, 107, 119, 125, 125, 128, 141, 141, 181, 181, 182, 192, 197, 197, 197, 208, 216, 220, 220, 239, 239, 247, 247, 247, 264, 270, 295, 295, 305, 305, 334, 334, 366, 366, 376, 426, 426, 476, 476, 492, 492, 503, 508, 508, 529, 557, 592, 612, 612, 639, 670, 670, 688, 688, 691, 699, 740, 744, 744, 765, 772], "L": [69, 70, 84, 90, 91, 95, 96, 99, 106, 109, 113, 120, 135, 144, 145, 160, 160, 180, 182, 182, 188, 197, 204, 206, 214, 215, 219, 238, 246, 255, 257, 265, 265, 275, 282, 306, 311, 314, 319, 326, 360, 363, 380, 423, 429, 459, 468, 484, 488, 495, 516, 535, 552, 559, 582, 611, 613, 625, 669, 671, 675, 688, 688, 729, 736, 745, 747, 759, 762]}, "dispersion_cm-1": {"(ζ, 0, 0)": {"ζ = 0": [-27, 0, 0, 0, 95, 98, 105, 108, 108, 109, 109, 120, 122, 128, 147, 162, 172, 177, 177, 180, 188, 201, 201, 202, 211, 234, 237, 241, 242, 257, 270, 275, 276, 291, 304, 305, 321, 326, 332, 340, 348, 353, 385, 420, 431, 459, 469, 482, 486, 499, 503, 539, 539, 555, 604, 606, 612, 633, 660, 669, 674, 703, 713, 720, 722, 737, 749, 754, 772], "ζ = 1/4*": [21, 31, 34, 63, 85, 87, 93, 100, 104, 110, 113, 127, 130, 135, 146, 160, 167, 173, 176, 179, 186, 192, 198, 206, 218, 232, 238, 241, 242, 258, 263, 270, 281, 295, 299, 305, 316, 326, 332, 341, 347, 357, 390, 419, 428, 462, 471, 479, 489, 499, 505, 538, 540, 553, 603, 606, 612, 631, 663, 670, 674, 705, 709, 721, 726, 730, 750, 758, 770], "ζ = 1/2": [53, 56, 58, 69, 70, 73, 82, 100, 104, 115, 119, 129, 139, 139, 148, 148, 165, 167, 175, 179, 182, 189, 193, 214, 222, 228, 230, 240, 245, 252, 265, 269, 286, 293, 299, 306, 314, 326, 334, 335, 348, 360, 395, 420, 423, 466, 473, 478, 492, 497, 508, 538, 541, 550, 602, 608, 609, 629, 667, 671, 673, 706, 710, 720, 723, 727, 751, 764, 765]}, "(ζ, ζ, 0)": {"ζ = 0": [-27, 0, 0, 0, 95, 98, 105, 108, 108, 109, 109, 120, 122, 128, 147, 162, 172, 177, 177, 180, 188, 201, 201, 202, 211, 234, 237, 241, 242, 257, 270, 275, 276, 291, 304, 305, 321, 326, 332, 340, 348, 353, 385, 420, 431, 459, 469, 482, 486, 499, 503, 539, 539, 555, 604, 606, 612, 633, 660, 669, 674, 703, 713, 720, 722, 737, 749, 754, 772], "ζ = 1/3*": [39, 39, 68, 72, 74, 74, 98, 101, 101, 119, 128, 128, 131, 138, 138, 149, 167, 167, 170, 184, 184, 189, 199, 199, 226, 226, 239, 243, 243, 244, 270, 270, 272, 294, 294, 310, 327, 327, 328, 345, 345, 347, 401, 419, 419, 472, 472, 476, 495, 495, 508, 538, 546, 546, 603, 610, 616, 616, 672, 672, 672, 705, 714, 714, 726, 726, 753, 764, 764], "ζ = 1/2": [53, 56, 58, 69, 70, 73, 82, 100, 104, 115, 119, 129, 139, 139, 148, 148, 165, 167, 175, 179, 182, 189, 193, 214, 222, 228, 230, 240, 245, 252, 265, 269, 286, 293, 299, 306, 314, 326, 334, 335, 348, 360, 395, 420, 423, 466, 473, 478, 492, 497, 508, 538, 541, 550, 602, 608, 609, 629, 667, 671, 673, 706, 710, 720, 723, 727, 751, 764, 765]}, "(0, 0, ζ)": {"ζ = 0": [0, 0, 0, 62, 95, 95, 105, 105, 108, 108, 118, 120, 122, 122, 148, 162, 162, 177, 177, 177, 190, 201, 201, 209, 211, 234, 234, 237, 242, 242, 273, 275, 275, 291, 291, 305, 305, 326, 326, 340, 353, 353, 370, 420, 420, 459, 459, 482, 482, 499, 530, 539, 539, 548, 604, 606, 606, 649, 660, 660, 674, 713, 720, 720, 737, 737, 738, 760, 772], "ζ = 1/4": [45, 48, 68, 86, 96, 96, 99, 103, 108, 116, 118, 119, 120, 132, 143, 153, 161, 166, 179, 183, 190, 191, 203, 208, 225, 225, 231, 232, 236, 242, 263, 266, 269, 284, 295, 301, 304, 313, 333, 338, 354, 360, 375, 413, 441, 447, 475, 486, 492, 502, 518, 531, 531, 551, 599, 602, 617, 643, 663, 663, 680, 690, 708, 716, 739, 740, 744, 765, 770], "ζ = 1/2": [69, 69, 87, 87, 92, 92, 92, 103, 107, 107, 119, 125, 125, 128, 141, 141, 181, 181, 182, 192, 197, 197, 197, 208, 216, 220, 220, 239, 239, 247, 247, 247, 264, 270, 295, 295, 305, 305, 334, 334, 366, 366, 376, 426, 426, 476, 476, 492, 492, 503, 508, 508, 529, 557, 592, 612, 612, 639, 670, 670, 688, 688, 691, 699, 740, 744, 744, 765, 772]}}, "density_of_states": {"bin_width_cm-1": 40, "percent_of_modes": [1, 5, 11, 7, 10, 8, 8, 6, 6, 2, 2, 4, 6, 4, 1, 5, 4, 4, 6, 2], "percent_imaginary": "<0.1"}, "mean_frequency_cm-1": null, "zero_point_energy_meV_per_atom": null, "vibrational_entropy_J_per_K_mol_atoms": null, "isochoric_heat_capacity_J_per_K_mol_atoms": null}, "ground_state": {"method": "r²SCAN", "program": "our DFT code", "energy_above_hull_meV_per_atom": 0, "magnetic_order": "none"}, "notes_on_the_results": {"notes": ["There are imaginary modes at 1 of the 6 wavevectors that were calculated. The lowest calculated mode is 27i cm⁻¹ at Γ. It has 68% of its kinetic energy on O and 25% on La. O moves furthest. So the crystal would distort at 0 K, unless zero-point motion prevents it. Heat can make such a structure stable, which harmonic phonons can't show.", "The optical frequencies at Γ are without the shift of the longitudinal modes, which takes none above the highest.", "The sums over the modes don't count as values, since they need every mode to be real. With every imaginary mode taken as a real one of the same size, the sums over the zone give a mean frequency of 353 cm⁻¹, a zero-point energy of 65.6 meV per atom, and at 298 K an entropy of 21.0 and a heat capacity of 19.1 J/(K·mol of atoms). The lowest gap in the spectrum runs from 559 to 580 cm⁻¹."]}, "run_times": {"this_property": ["Our DFT code, r²SCAN single point (23 atoms, 96 k-points): 49 s on 4 vCPUs (Intel Xeon).", "Our DFT code, r²SCAN single point, 157 runs: from 11 s (23 atoms, 96 k-points) to 2.5 min (46 atoms, 48 k-points) on 16 vCPUs, summing to 2.3 h.", "Our DFT code, r²SCAN DFPT permittivity and Born charges with their ground state (23 atoms, 36 k-points, further k-points of its own for the field's response): 22 s on 16 vCPUs (AMD EPYC).", "phonopy, phonon spectrum and thermal properties from given force constants (23 atoms): 16 s on 4 vCPUs (Intel Xeon).", "phonopy, phonon density of states from given force constants (23 atoms): 6 s on 4 vCPUs (Intel Xeon).", "phonopy, phonon dispersion from given force constants (23 atoms): 2 s on 4 vCPUs (Intel Xeon).", "Together these used 36 vCPU-hours."]}}